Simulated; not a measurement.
{"series": "Paramagnetic C as an interstitial, at the charge -1, with S = 1/2", "what_changes": "the host or the site, and with them perhaps the atom that holds the spin", "about": "These values are gathered from the members' own records, and the series may have further members that aren't given here. A pair of members is compared in the methods that have both. The methods disagree on it if two put it in opposite orders, each by more than any stated margin, and it's otherwise too close to tell if one is within that margin. Signs are counted likewise. A percentage is null where the mean size is within the margin. Agreement between methods doesn't show that they're right.", "quantities": [{"quantity": "the isotropic hyperfine coupling of ¹³C, in MHz", "methods_and_checks": ["These are calculated by DFT in VASP, in HSE06, a dielectric-dependent PBE0, r²SCAN and PBEsol, all at HSE06's static structure, with no spin–orbit coupling. Even in the hybrids, a small isotropic part can be off by tens of per cent or more for that reason, as each record's tests on radicals show. Each cell has one k-point. For the same spin density a coupling goes as 1/S. Against measured couplings, HSE06's median error in size was 7% for nuclei other than transition-metal guests' own, which passed our check, and 39% for those, which missed it: d³ and d⁵ ions were too small, and the d⁷ and d⁸ ions of Co, Ni and Cu too large."], "members": [{"member": "C_i(-1) in SiGe, ordered as zinc blende (the real alloy is random)"}, {"member": "C_i(-1) in monoclinic HfO₂", "note": "never the lowest charge", "HSE06": 42.1, "DD-PBE0": 40.5, "r²SCAN": 98.6}, {"member": "C_i(-1) in monoclinic ZrO₂", "note": "a small coupling of Zr is rough; never the lowest charge", "HSE06": 34.4, "DD-PBE0": 32.4, "r²SCAN": 87.6}, {"member": "C_i(-1) in silicon", "HSE06": 4.78, "DD-PBE0": 4.35, "r²SCAN": 10.8, "PBEsol": 2.73}, {"member": "C_i(-1) in α-quartz SiO₂", "HSE06": 39.5, "DD-PBE0": 50.2, "r²SCAN": 80.6}, {"member": "C_i(-1) in β-Si₃N₄", "note": "its own record has a further note", "HSE06": -19.8, "DD-PBE0": -19.7, "r²SCAN": -14.8, "PBEsol": -16.2}]}, {"quantity": "the net spin in the space that is nearer to the guest than to any other atom, in electrons", "methods_and_checks": ["These are calculated by DFT in VASP, in HSE06, a dielectric-dependent PBE0, r²SCAN and PBEsol, all at HSE06's static structure, with no spin–orbit coupling. Even in the hybrids, a small isotropic part can be off by tens of per cent or more for that reason, as each record's tests on radicals show. Each cell has one k-point. For the same spin density a coupling goes as 1/S. Against measured couplings, HSE06's median error in size was 7% for nuclei other than transition-metal guests' own, which passed our check, and 39% for those, which missed it: d³ and d⁵ ions were too small, and the d⁷ and d⁸ ions of Co, Ni and Cu too large."], "members": [{"member": "C_i(-1) in SiGe, ordered as zinc blende (the real alloy is random)", "HSE06": 0.017, "DD-PBE0": 0.016, "r²SCAN": 0.02, "PBEsol": 0.014}, {"member": "C_i(-1) in monoclinic HfO₂", "note": "never the lowest charge", "HSE06": 0.596, "DD-PBE0": 0.592, "r²SCAN": 0.59, "PBEsol": 0.535}, {"member": "C_i(-1) in monoclinic ZrO₂", "note": "a small coupling of Zr is rough; never the lowest charge", "HSE06": 0.566, "DD-PBE0": 0.558, "r²SCAN": 0.559, "PBEsol": 0.504}, {"member": "C_i(-1) in silicon", "HSE06": 0.014, "DD-PBE0": 0.012, "r²SCAN": 0.017, "PBEsol": 0.01}, {"member": "C_i(-1) in α-quartz SiO₂", "HSE06": 0.612, "DD-PBE0": 0.636, "r²SCAN": 0.614, "PBEsol": 0.566}, {"member": "C_i(-1) in β-Si₃N₄", "note": "its own record has a further note", "HSE06": 0.028, "DD-PBE0": 0.028, "r²SCAN": 0.026, "PBEsol": 0.041}], "agreement": {"margin": 0.02, "all methods": {"on_each_member's_sign": {"agree": 4, "disagree": 0, "too_close_to_tell": 2}, "on_each_pair's_order": {"agree": 11, "disagree": 0, "too_close_to_tell": 4}}, "DD-PBE0 against HSE06": {"on_each_member's_sign": {"agree": 4, "disagree": 0, "too_close_to_tell": 2}, "on_each_pair's_order": {"agree": 11, "disagree": 0, "too_close_to_tell": 4}, "mean_difference": 0.0015, "mean_absolute_difference_as_percent_of_the_mean_size": 2.1, "mean_absolute_difference_in_changes_between_members_as_percent_of_their_mean_size": 3.3}, "r²SCAN against HSE06": {"on_each_member's_sign": {"agree": 4, "disagree": 0, "too_close_to_tell": 2}, "on_each_pair's_order": {"agree": 11, "disagree": 0, "too_close_to_tell": 4}, "mean_difference": -0.00117, "mean_absolute_difference_as_percent_of_the_mean_size": 1.3, "mean_absolute_difference_in_changes_between_members_as_percent_of_their_mean_size": 1.5}, "PBEsol against HSE06": {"on_each_member's_sign": {"agree": 4, "disagree": 0, "too_close_to_tell": 2}, "on_each_pair's_order": {"agree": 11, "disagree": 0, "too_close_to_tell": 4}, "mean_difference": -0.0272, "mean_absolute_difference_as_percent_of_the_mean_size": 10.3, "mean_absolute_difference_in_changes_between_members_as_percent_of_their_mean_size": 11.2}}}]}